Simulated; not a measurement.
{"series": "Paramagnetic pairs with Hf on a site of Zr in monoclinic ZrO₂, at the charge -1", "what_changes": "its partner (a small v is a vacancy)", "about": "These values are gathered from the members' own records, and the series may have further members that aren't given here. A pair of members is compared in the methods that have both. The methods disagree on it if two put it in opposite orders, each by more than any stated margin, and it's otherwise too close to tell if one is within that margin. Signs are counted likewise. A percentage is null where the mean size is within the margin. Agreement between methods doesn't show that they're right.", "quantities": [{"quantity": "the principal hyperfine coupling of ¹⁷O, for the shell and along the axis where it's largest in HSE06, in MHz", "methods_and_checks": ["These are calculated by DFT in VASP, in HSE06, a dielectric-dependent PBE0, r²SCAN and PBEsol, all at HSE06's static structure, with no spin–orbit coupling. Even in the hybrids, a small isotropic part can be off by tens of per cent or more for that reason, as each record's tests on radicals show. Each cell has one k-point. For the same spin density a coupling goes as 1/S. Against measured couplings, HSE06's median error in size was 7% for nuclei other than transition-metal guests' own, which passed our check, and 39% for those, which missed it: d³ and d⁵ ions were too small, and the d⁷ and d⁸ ions of Co, Ni and Cu too large."], "members": [{"member": "C_O, S = 1/2", "note": "on site 1 of O's 2 kinds (4 Zr at a mean 2.21 Å in the crystal); a small coupling of Zr is rough; never the lowest charge", "HSE06": -27.4, "DD-PBE0": -27.3, "r²SCAN": -30.5, "PBEsol": -27.1}, {"member": "Ca_Zr, S = 1/2", "note": "a small coupling of Zr is rough; never the lowest charge", "HSE06": -291.0, "DD-PBE0": -282.0, "r²SCAN": -308.0, "PBEsol": -181.0}, {"member": "Ge_Zr, S = 1/2", "note": "a small coupling of Zr is rough; never the lowest charge", "HSE06": -89.9, "DD-PBE0": -89.0, "r²SCAN": -88.8, "PBEsol": -81.3}, {"member": "Mg_Zr, S = 1/2", "note": "a small coupling of Zr is rough; never the lowest charge", "HSE06": -300.0, "DD-PBE0": -292.0, "r²SCAN": -325.0, "PBEsol": -201.0}, {"member": "Nb_Zr, S = 1", "note": "a small coupling of Zr is rough; the PAW file's error in its metal's a is large", "HSE06": 6.02, "DD-PBE0": 5.82, "r²SCAN": 1.77, "PBEsol": 6.06}, {"member": "O_i, S = 1/2", "note": "a small coupling of Zr is rough; never the lowest charge", "HSE06": -251.0, "DD-PBE0": -243.0, "r²SCAN": -274.0, "PBEsol": -204.0}, {"member": "Si_Zr, S = 1/2", "note": "a small coupling of Zr is rough", "HSE06": -80.6, "DD-PBE0": -80.1, "r²SCAN": -81.1, "PBEsol": -76.2}, {"member": "Ti_Zr, S = 1/2", "note": "a small coupling of Zr is rough; the PAW file's error in its metal's a is large", "HSE06": 7.13, "DD-PBE0": 7.0, "r²SCAN": 5.35, "PBEsol": 7.25}], "agreement": {"margin": 1.0, "all methods": {"on_each_member's_sign": {"agree": 8, "disagree": 0}, "on_each_pair's_order": {"agree": 26, "disagree": 2}}, "DD-PBE0 against HSE06": {"on_each_member's_sign": {"agree": 8, "disagree": 0}, "on_each_pair's_order": {"agree": 28, "disagree": 0}, "mean_difference": 3.27, "mean_absolute_difference_as_percent_of_the_mean_size": 2.5, "mean_absolute_difference_in_changes_between_members_as_percent_of_their_mean_size": 3.0}, "r²SCAN against HSE06": {"on_each_member's_sign": {"agree": 8, "disagree": 0}, "on_each_pair's_order": {"agree": 28, "disagree": 0}, "mean_difference": -9.19, "mean_absolute_difference_as_percent_of_the_mean_size": 7.2, "mean_absolute_difference_in_changes_between_members_as_percent_of_their_mean_size": 7.9}, "PBEsol against HSE06": {"on_each_member's_sign": {"agree": 8, "disagree": 0}, "on_each_pair's_order": {"agree": 26, "disagree": 2}, "mean_difference": 33.7, "mean_absolute_difference_as_percent_of_the_mean_size": 25.6, "mean_absolute_difference_in_changes_between_members_as_percent_of_their_mean_size": 32.6}}}, {"quantity": "the principal hyperfine coupling of ⁹¹Zr, for the shell and along the axis where it's largest in HSE06, in MHz", "methods_and_checks": ["These are calculated by DFT in VASP, in HSE06, a dielectric-dependent PBE0, r²SCAN and PBEsol, all at HSE06's static structure, with no spin–orbit coupling. Even in the hybrids, a small isotropic part can be off by tens of per cent or more for that reason, as each record's tests on radicals show. Each cell has one k-point. For the same spin density a coupling goes as 1/S. Against measured couplings, HSE06's median error in size was 7% for nuclei other than transition-metal guests' own, which passed our check, and 39% for those, which missed it: d³ and d⁵ ions were too small, and the d⁷ and d⁸ ions of Co, Ni and Cu too large."], "members": [{"member": "C_O, S = 1/2", "note": "on site 1 of O's 2 kinds (4 Zr at a mean 2.21 Å in the crystal); a small coupling of Zr is rough; never the lowest charge", "HSE06": -127.0, "DD-PBE0": -121.0, "r²SCAN": -118.0, "PBEsol": -102.0}, {"member": "Ca_Zr, S = 1/2", "note": "a small coupling of Zr is rough; never the lowest charge", "HSE06": 14.0, "DD-PBE0": 12.7, "r²SCAN": 12.7, "PBEsol": 10.1}, {"member": "Ge_Zr, S = 1/2", "note": "a small coupling of Zr is rough; never the lowest charge", "HSE06": -9.96, "DD-PBE0": -10.1, "r²SCAN": -9.28, "PBEsol": -9.45}, {"member": "Mg_Zr, S = 1/2", "note": "a small coupling of Zr is rough; never the lowest charge", "HSE06": 12.7, "DD-PBE0": 12.0, "r²SCAN": 12.1, "PBEsol": 10.2}, {"member": "Nb_Zr, S = 1", "note": "a small coupling of Zr is rough; the PAW file's error in its metal's a is large", "HSE06": -3.81, "DD-PBE0": -3.71, "r²SCAN": -3.21, "PBEsol": -4.59}, {"member": "O_i, S = 1/2", "note": "a small coupling of Zr is rough; never the lowest charge", "HSE06": 16.2, "DD-PBE0": 15.5, "r²SCAN": 14.8, "PBEsol": 12.5}, {"member": "Si_Zr, S = 1/2", "note": "a small coupling of Zr is rough", "HSE06": -6.6, "DD-PBE0": -6.81, "r²SCAN": -6.29, "PBEsol": -8.14}, {"member": "Ti_Zr, S = 1/2", "note": "a small coupling of Zr is rough; the PAW file's error in its metal's a is large", "HSE06": -4.79, "DD-PBE0": -5.18, "r²SCAN": -4.06, "PBEsol": -5.93}], "agreement": {"margin": 1.0, "all methods": {"on_each_member's_sign": {"agree": 8, "disagree": 0}, "on_each_pair's_order": {"agree": 26, "disagree": 0, "too_close_to_tell": 2}}, "DD-PBE0 against HSE06": {"on_each_member's_sign": {"agree": 8, "disagree": 0}, "on_each_pair's_order": {"agree": 26, "disagree": 0, "too_close_to_tell": 2}, "mean_difference": 0.333, "mean_absolute_difference_as_percent_of_the_mean_size": 4.9, "mean_absolute_difference_in_changes_between_members_as_percent_of_their_mean_size": 4.8}, "r²SCAN against HSE06": {"on_each_member's_sign": {"agree": 8, "disagree": 0}, "on_each_pair's_order": {"agree": 26, "disagree": 0, "too_close_to_tell": 2}, "mean_difference": 1.0, "mean_absolute_difference_as_percent_of_the_mean_size": 7.5, "mean_absolute_difference_in_changes_between_members_as_percent_of_their_mean_size": 7.4}, "PBEsol against HSE06": {"on_each_member's_sign": {"agree": 8, "disagree": 0}, "on_each_pair's_order": {"agree": 26, "disagree": 0, "too_close_to_tell": 2}, "mean_difference": 1.49, "mean_absolute_difference_as_percent_of_the_mean_size": 20.0, "mean_absolute_difference_in_changes_between_members_as_percent_of_their_mean_size": 19.4}}}]}